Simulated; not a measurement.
{"material": "I4/mcm Ta₂B(001) on Fm-3m CrN(100)", "family": "metals on semiconductors and insulators", "design": {"substrate": "CrN", "film": "Ta2B", "fit": 1}, "method": "One abrupt interface between two stoichiometric slabs in vacuum, at 0 K, with the film strained to the substrate. Indices are on the axes of each space group's standard setting. Each crystal was relaxed beforehand in r²SCAN+rVV10 in VASP. The learned potential PET-MAD ranked its faces and endings, and with D3 chose the arrangement, and but for magnetic metals and some other magnets set the film's thinning and inner displacements and each slab's far face, which DFT holds as they are. r²SCAN+rVV10 in our DFT code (PAW, 480 eV, dipole correction) relaxed up to 6 Å on each side of the interface, and the same atoms of each slab alone, for up to three pairs of endings. The values are those of the pair with the highest work of separation less the cost of its two cuts, which is the potential's less what the bare slabs gain in DFT. Band edges are those of the unstrained bulk crystals in HSE06, plus any spin–orbit shift from r²SCAN in VASP, lined up by the atoms' potentials in each slab's middle, and followed to the interface along any field there.", "check_against_measurements": {"summary": "The barriers were compared with published measurements on 249 pairs, whatever face was measured and with a pair's two barriers related by its measured gap, and were 0.45 eV off for electrons and 0.53 for holes (root mean square), with the largest misses on wide gaps. Their differences between two substrates under one metal beat predicting none, though for electrons only narrowly without the gaps of over 5 eV, but those between two metals on one substrate didn't: they were 0.44 eV off against 0.38, though 70% of those measured at 0.2 eV or more had the right sign. The works were compared with those of 62 pairs, mostly from liquid drops on ceramics or glass and then raised by 28% (the median by which the solid metals' calculated surface energies exceed their liquids' measured surface tensions), and were 0.76 J/m² too high on average, most of all on nitrides, SiC and diamond, and their differences were worse than predicting none (1.04 against 0.54 J/m²). The dipole is unchecked. Where two metals' barriers were calculated to differ by 0.65 eV or more, the measured difference was typically a third of that, so a ranking of metals is the calculation's, and may not hold in real contacts. The 25 electron barriers that were calculated at 0.6 eV or less, with 1.5 eV or more for holes, were 0.5 eV too low on average. About a fifth of the library was added after this comparison: most of its magnets, ordered alloys and semimetals, every crystal of over 24 atoms, and those with Pr, Nd or a noble gas. Eleven electron barriers with those metals, seven of them Cr's, were then 0.77 eV off, or 0.43 without Cr on BN, which was 2.2 eV too low. Three more were stopped unfinished.", "properties": {"electron barrier": {"bar": "missed, with an error in a change of substrate of 0.63 eV, against a bar of 0.40 and 1.31 for predicting no change", "least_change_taken_as_resolved": "0.65 eV"}, "hole barrier": {"bar": "missed, with an error in a change of substrate of 0.80 eV, against a bar of 0.40 and 1.71 for predicting no change", "least_change_taken_as_resolved": "0.8 eV"}}, "failed": {"a barrier's change between two metals on one substrate": "an error of 0.44 eV, against a bar of 0.40 and 0.38 for predicting no change", "work of separation": "an error in a change of 1.04 J/m², against a bar of 0.45 and 0.54 for predicting no change"}}, "known_limit": "Against measurements of liquid metals on crystals with a gap, this method's works of separation did worse than predicting no change. They are those of ideal, clean faces, and can be many times the measured ones, above all on diamond, SiC and nitrides. Our DFT code often warns that a k-mesh, which is shifted off Γ, lacks the crystal's symmetry. For 107 bulk crystals with that warning, the HSE06 gaps were within 0.1 eV of VASP's. Its effect on the slabs is untested.", "warnings": ["Real CrN has another antiferromagnetic order than this one.", "HSE06 can miss a magnet's gap by over 1 eV. It makes those of iron(III)'s and chromium(III)'s oxides too wide, and those of manganese(II)'s compounds too narrow.", "Nothing tests how far the two crystals would react in time, or whether this interface could be grown. Other faces, endings or oxygen contents can give very different values."], "caution": "Some of these results are doubtful; see the notes after them.", "substrate": {"formula": "CrN", "space_group": "Fm-3m", "lattice_lengths_A": [4.15, 4.15, 4.15], "face": "(100)", "cells_in_the_ending": 1, "outer_planes_before_relaxing": "Cr₂N₂, Cr₂N₂ at 2.1 Å", "on_the_relaxed_bare_face": "each element's outermost atom lies at a depth of 0.0 Å for N and 0.1 Å for Cr", "space_group_note": "The group is that without the spins. The cell was relaxed in a magnetic order of lower symmetry.", "hse06_gap_eV": 1.62, "r2scan_rvv10_gap_without_spin_orbit_coupling_eV": 0.29, "spin_orbit_coupling_included": false, "bare_ionisation_energy_eV": 4.9, "bare_electron_affinity_eV": 3.28}, "film": {"formula": "Ta2B", "space_group": "I4/mcm", "lattice_lengths_A": [5.768, 5.768, 4.861], "face": "(001)", "cells_in_the_ending": 1, "outer_planes_before_relaxing": "Ta₄, B₂ at 1.2 Å, Ta₄ at 2.4 Å", "on_the_relaxed_bare_face": "each element's outermost atom lies at a depth of 0.0 Å for Ta and 1.1 Å for B", "note": "The lattice lengths are the unstrained crystal's, and the bare levels the strained film's.", "bare_work_function_eV": 4.94}, "fit": "1 cell of Ta₂B(001) on 2 of CrN(100), with [100] along [01-1], in 34.4 Å² and 118 atoms; the film is strained by +3.5% and −0.1% in the plane and −1.3% along its normal", "values": {"electron_barrier_eV": 0.38, "hole_barrier_eV": 1.24, "work_of_separation_J_per_m2": 4.27, "shortest_distance_across_A": 2.17, "interface_dipole_eV": 1.28}, "standard_errors": {"electron_barrier_eV": 0.2, "hole_barrier_eV": 0.2, "interface_dipole_eV": 0.2}, "definitions": {"electron_barrier_eV": "The substrate's conduction edge less the Fermi level.", "hole_barrier_eV": "The Fermi level less the substrate's valence edge.", "work_of_separation_J_per_m2": "The energy to part the interface into two relaxed slabs, with the film still strained.", "shortest_distance_across_A": "The shortest distance between an atom of the substrate and one of the film.", "interface_dipole_eV": "How far joining raises the film's levels against the substrate's, from where a common vacuum level puts them.", "standard_errors": "Rough allowances for tied endings, a field in a slab, charge in r²SCAN's bands or a semimetal's gap on the k-mesh. They aren't statistical, and leave out the method's own error."}, "search": ["the learned potential PET-MAD, with D3's dispersion, relaxed 30 placings of 3 pairs of endings, and has a work of separation of 2.99 J/m² for this one", "CrN ends, before relaxing and in one cell of its face, in Cr₂N₂, Cr₂N₂ at 2.1 Å", "Ta₂B ends, before relaxing and in one cell of its face, in Ta₄, B₂ at 1.2 Å, Ta₄ at 2.4 Å", "the potential has no spin, and was given Al in place of Cr", "in the search, magnetic CrN kept its bulk's structure throughout"], "other_endings": ["in the same DFT with Ta₂B ending in B, Ta₄ at 1.2 Å, B₂ at 2.4 Å (the cut goes through a plane of B₂, and leaves it partly filled, with B), which ranks 0.68 J/m² behind: electron barrier 0.44 eV, hole barrier 1.18 eV, dipole +1.47 eV and work of separation 3.62 J/m², with a bare work function of 5.19 eV for Ta₂B and B–Cr nearest across (its joined cell's furthest atom, of B, moved 0.97 Å; less sure, for charge in r²SCAN's own bands and states deep in a bare slab's gap)", "in the same DFT with Ta₂B ending in B₂, Ta₄ at 1.2 Å, B₂ at 2.4 Å, which ranks 1.65 J/m² behind: electron barrier 0.69 eV, hole barrier 0.93 eV, dipole +1.49 eV and work of separation 2.65 J/m², with a bare work function of 5.46 eV for Ta₂B and B–Cr nearest across (its joined cell's furthest atom, of B, moved 0.86 Å; less sure, for charge in r²SCAN's own bands and states deep in a bare slab's gap)"], "bonding": "shortest distance across 2.17 Å (Ta–N, the film's atom first); contacts within 1.17 times their covalent radii and 0.7 Å of both atoms' shortest: Ta–N 11.6 per nm² at 2.17 Å, Ta–Cr 11.6 per nm² at 2.71–2.73 Å", "magnetism": ["bulk CrN is antiferromagnetic, with 2.8 µB on Cr, which came lowest from 3 collinear starts in VASP's r²SCAN before it was relaxed, by 23 meV for each magnetic atom; longer and non-collinear orders weren't tried, and the real crystal's may differ", "in our DFT code's spheres, which differ from VASP's, its magnetic atoms nearest the interface have 2.2 to 2.4 µB on Cr, against 2.3 µB on Cr at the bare face; inside the slab they have 2.4 µB on Cr", "CrN's cells are counted as magnetic ones, and its slab's moments needn't cancel", "with spins started as in the bulk, the joined cell has 0.0 µB, and its parts 0.0"], "moments_of_the_structures_atoms_bohr_magnetons": [2.42, -0.0, -2.42, 0.0, 2.35, 0.04, -2.35, -0.04, 2.37, -0.0, -2.37, 0.0, 2.36, -0.0, -2.36, 0.0, 2.36, 0.0, -2.36, -0.0, 2.37, 0.0, -2.37, -0.0, 2.37, 0.0, -2.37, 0.0, 2.36, -0.0, -2.36, -0.0, 2.34, -0.01, -2.33, 0.01, 2.32, 0.01, -2.32, 0.0, 2.36, -0.01, -2.25, 0.01, 2.42, -0.0, -2.42, 0.0, 2.35, 0.04, -2.35, -0.04, 2.37, -0.0, -2.37, 0.0, 2.36, -0.0, -2.36, 0.0, 2.36, 0.0, -2.36, -0.0, 2.37, 0.0, -2.37, -0.0, 2.37, -0.0, -2.37, 0.0, 2.36, 0.0, -2.36, 0.0, 2.33, -0.01, -2.34, 0.01, 2.33, -0.0, -2.32, -0.01, 2.25, 0.01, -2.36, -0.0, 0.0, -0.0, 0.01, 0.01, -0.01, -0.01, -0.0, -0.0, -0.0, -0.0, 0.0, 0.01, 0.0, -0.0, -0.0, -0.01, 0.01, 0.01, 0.0, -0.0, 0.01, 0.01, -0.01, -0.01, 0.01, -0.01, 0.01, 0.04, -0.03, -0.01], "structure": {"cell_A": [[0.0, 5.765, 0.0], [-5.971, 0.0, 0.0], [0.0, 0.0, 48.0]], "symbols": "Cr N Cr N Cr N Cr N Cr N Cr N Cr N Cr N Cr N Cr N Cr N Cr N Cr N Cr N Cr N Cr N Cr N Cr N Cr N Cr N Cr N Cr N Cr N Cr N Cr N Cr N Cr N Cr N Cr N Cr N Cr N Cr N Cr N Cr N Cr N Cr N Cr N Cr N Cr N Cr N Cr N Cr N Cr N Cr N B B Ta Ta Ta Ta B B Ta Ta Ta Ta B B Ta Ta Ta Ta B B Ta Ta Ta Ta B B Ta Ta Ta Ta", "substrate_atoms": 88, "positions_from_the_learned_potential_A": [[-0.0, 1.84, 7.38], [-1.49, 3.28, 7.38], [-0.0, 4.72, 7.38], [-1.49, 0.4, 7.38], [-1.49, 3.38, 9.45], [-0.0, 4.83, 9.45], [-1.49, 0.5, 9.45], [-0.0, 1.94, 9.45], [-0.0, 4.93, 11.52], [-1.49, 0.61, 11.52], [-0.0, 2.05, 11.52], [-1.49, 3.49, 11.52], [-1.49, 0.71, 13.59], [-0.0, 2.15, 13.59], [-1.49, 3.59, 13.59], [-0.0, 5.03, 13.59], [-0.0, 2.26, 15.67], [-1.49, 3.7, 15.67], [-0.0, 5.14, 15.67], [-1.49, 0.82, 15.67], [-1.49, 3.8, 17.74], [-0.0, 5.24, 17.74], [-1.49, 0.92, 17.74], [-0.0, 2.36, 17.74], [-0.0, 5.35, 19.81], [-1.49, 1.02, 19.81], [-0.0, 2.47, 19.81], [-1.49, 3.91, 19.81], [-1.49, 1.13, 21.88], [-0.0, 2.57, 21.88], [-1.49, 4.01, 21.88], [-0.0, 5.45, 21.88], [-0.0, 2.67, 23.96], [-1.49, 4.12, 23.96], [-0.0, 5.56, 23.96], [-1.49, 1.23, 23.96], [-1.49, 4.22, 26.03], [0.0, 5.66, 26.03], [-1.49, 1.34, 26.03], [-0.0, 2.78, 26.03], [-2.99, -0.0, 28.1], [-1.49, 1.44, 28.1], [-2.99, 2.88, 28.1], [-1.49, 4.32, 28.1], [-2.99, 1.84, 7.38], [-4.48, 3.28, 7.38], [-2.99, 4.72, 7.38], [-4.48, 0.4, 7.38], [-4.48, 3.38, 9.45], [-2.99, 4.83, 9.45], [-4.48, 0.5, 9.45], [-2.99, 1.94, 9.45], [-2.99, 4.93, 11.52], [-4.48, 0.61, 11.52], [-2.99, 2.05, 11.52], [-4.48, 3.49, 11.52], [-4.48, 0.71, 13.59], [-2.99, 2.15, 13.59], [-4.48, 3.59, 13.59], [-2.99, 5.03, 13.59], [-2.99, 2.26, 15.67], [-4.48, 3.7, 15.67], [-2.99, 5.14, 15.67], [-4.48, 0.82, 15.67], [-4.48, 3.8, 17.74], [-2.99, 5.24, 17.74], [-4.48, 0.92, 17.74], [-2.99, 2.36, 17.74], [-2.99, 5.35, 19.81], [-4.48, 1.02, 19.81], [-2.99, 2.47, 19.81], [-4.48, 3.91, 19.81], [-4.48, 1.13, 21.88], [-2.99, 2.57, 21.88], [-4.48, 4.01, 21.88], [-2.99, 5.45, 21.88], [-2.99, 2.67, 23.96], [-4.48, 4.12, 23.96], [-2.99, 5.56, 23.96], [-4.48, 1.23, 23.96], [-4.48, 4.22, 26.03], [-2.99, 5.66, 26.03], [-4.48, 1.34, 26.03], [-2.99, 2.78, 26.03], [0.0, 0.0, 28.1], [-4.48, 1.44, 28.1], [0.0, 2.88, 28.1], [-4.48, 4.32, 28.1], [-2.99, 5.75, 40.62], [-0.0, 2.87, 40.62], [-4.01, 3.84, 40.0], [-1.96, 1.9, 40.01], [-1.03, 4.78, 40.0], [-4.95, 0.96, 40.01], [-0.0, 2.86, 38.81], [-2.99, 5.75, 38.81], [-1.01, 0.94, 37.6], [-4.97, 4.79, 37.6], [-3.99, 1.91, 37.6], [-1.99, 3.82, 37.6], [-2.99, 5.75, 36.37], [-0.0, 2.87, 36.37], [-3.99, 3.83, 35.18], [-1.99, 1.91, 35.18], [-1.01, 4.79, 35.18], [-4.97, 0.94, 35.18], [-0.0, 2.87, 33.84], [-2.99, 5.75, 33.84], [-0.98, 0.92, 32.81], [-5.0, 4.83, 32.81], [-3.96, 1.94, 32.81], [-2.01, 3.8, 32.81], [-2.99, 5.75, 31.8], [-0.0, 2.87, 31.8], [-4.26, 4.08, 30.3], [-1.7, 1.65, 30.28], [-1.28, 4.54, 30.29], [-4.69, 1.2, 30.3]], "relaxed_positions_A": [[0.0, 1.84, 7.38], [-1.49, 3.28, 7.38], [0.0, 4.72, 7.38], [-1.49, 0.4, 7.38], [-1.49, 3.38, 9.45], [0.0, 4.83, 9.45], [-1.49, 0.5, 9.45], [0.0, 1.94, 9.45], [0.0, 4.93, 11.52], [-1.49, 0.61, 11.52], [0.0, 2.05, 11.52], [-1.49, 3.49, 11.52], [-1.49, 0.71, 13.59], [0.0, 2.15, 13.59], [-1.49, 3.59, 13.59], [0.0, 5.03, 13.59], [0.0, 2.26, 15.67], [-1.49, 3.7, 15.67], [0.0, 5.14, 15.67], [-1.49, 0.82, 15.67], [-1.49, 3.8, 17.74], [0.0, 5.24, 17.74], [-1.49, 0.92, 17.74], [0.0, 2.36, 17.74], [0.0, 5.35, 19.81], [-1.49, 1.02, 19.81], [0.0, 2.47, 19.81], [-1.49, 3.91, 19.81], [-1.49, 1.13, 21.88], [0.0, 2.57, 21.88], [-1.49, 4.01, 21.88], [0.0, 5.45, 21.88], [0.0, 2.68, 23.95], [-1.49, 4.11, 23.96], [0.0, 5.56, 23.94], [-1.49, 1.23, 23.96], [-1.49, 4.21, 26.02], [0.0, 5.65, 25.98], [-1.5, 1.33, 26.02], [0.0, 2.78, 26.04], [-3.0, 0.01, 28.12], [-1.54, 1.49, 28.13], [-2.96, 2.93, 28.0], [-1.45, 4.37, 28.13], [-2.99, 1.84, 7.38], [-4.48, 3.28, 7.38], [-2.99, 4.72, 7.38], [-4.48, 0.4, 7.38], [-4.48, 3.38, 9.45], [-2.99, 4.83, 9.45], [-4.48, 0.5, 9.45], [-2.99, 1.94, 9.45], [-2.99, 4.93, 11.52], [-4.48, 0.61, 11.52], [-2.99, 2.05, 11.52], [-4.48, 3.49, 11.52], [-4.48, 0.71, 13.59], [-2.99, 2.15, 13.59], [-4.48, 3.59, 13.59], [-2.99, 5.03, 13.59], [-2.99, 2.26, 15.67], [-4.48, 3.7, 15.67], [-2.99, 5.14, 15.67], [-4.48, 0.82, 15.67], [-4.48, 3.8, 17.74], [-2.99, 5.24, 17.74], [-4.48, 0.92, 17.74], [-2.99, 2.36, 17.74], [-2.99, 5.35, 19.81], [-4.48, 1.02, 19.81], [-2.99, 2.47, 19.81], [-4.48, 3.91, 19.81], [-4.48, 1.13, 21.88], [-2.99, 2.57, 21.88], [-4.48, 4.01, 21.88], [-2.99, 5.45, 21.88], [-2.99, 2.68, 23.94], [-4.48, 4.11, 23.96], [-2.99, 5.56, 23.95], [-4.48, 1.23, 23.96], [-4.47, 4.21, 26.02], [-2.99, 5.66, 26.04], [-4.48, 1.32, 26.02], [-2.99, 2.77, 25.98], [-0.03, 0.05, 28.0], [-4.51, 1.41, 28.15], [0.01, 2.89, 28.12], [-4.44, 4.29, 28.14], [-2.98, 5.76, 40.49], [-0.0, 2.88, 40.49], [-4.01, 3.85, 39.88], [-1.96, 1.91, 39.88], [-1.02, 4.8, 39.88], [-4.94, 0.97, 39.88], [-0.0, 2.88, 38.68], [-2.98, 5.77, 38.68], [-1.0, 0.96, 37.47], [-4.97, 4.81, 37.47], [-3.99, 1.92, 37.47], [-1.98, 3.84, 37.47], [-2.99, 5.76, 36.25], [0.0, 2.88, 36.24], [-3.97, 3.84, 35.07], [-2.0, 1.93, 35.07], [-0.99, 4.81, 35.08], [-4.98, 0.95, 35.07], [-0.0, 2.88, 33.86], [-2.99, 5.76, 33.82], [-0.98, 0.95, 32.67], [-4.99, 4.81, 32.67], [-3.98, 1.94, 32.67], [-2.0, 3.83, 32.67], [-2.99, 5.77, 31.51], [-0.0, 2.88, 31.47], [-4.07, 3.93, 30.26], [-1.9, 1.83, 30.25], [-1.1, 4.72, 30.25], [-4.88, 1.04, 30.26]], "largest_force_eV_per_A": 0.059}, "notes_on_the_results": {"warnings": ["Alone, the slab of CrN has states deep in its gap, as a face that isn't fully reconstructed does. Its bare levels, the dipole and the work may therefore be far from a real surface's, and so may the line-up where the crystals hardly bond.", "The Fermi level has reached r²SCAN's own conduction band, whose carriers hold it back, so the barriers are less sure. The edges are read just behind the relaxed atoms."]}, "run_times": ["structure search with the learned potential PET-MAD and D3 (118 atoms): 164 s on 16 vCPUs (Intel Xeon).", "r²SCAN+rVV10 potentials and edges of a bulk crystal in our DFT code (4 atoms): 5 s on 16 vCPUs (AMD EPYC).", "HSE06 band edges of a bulk crystal in our DFT code (4 atoms): 26 s on 16 vCPUs (Intel Xeon).", "r²SCAN+rVV10 relaxation of a slab in our DFT code, 8 runs (30 to 118 atoms): 60 to 3,794 s each on 16 vCPUs (AMD EPYC, Intel Xeon).", "r²SCAN+rVV10 single point of a slab in our DFT code, 3 runs (118 atoms): 398 to 1,112 s each on 60 vCPUs (Intel Xeon).", "r²SCAN+rVV10 single point of a slab in our DFT code, 4 runs (30 to 88 atoms): 31 to 132 s each on 16 vCPUs (AMD EPYC, Intel Xeon)."]}